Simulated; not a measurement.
{"formula": "Sc2Ni6B", "space_group": "R-3m", "property": "Bader charges", "method": {"name": "r²SCAN, with Bader's analysis of the density", "program": "our DFT code", "known_error": "In our tests on over 100 crystals, our DFT code's and VASP's mean charges of an element differed by 0.01 e in the median, and by about 0.3 e at most, in perchlorates, where our DFT code's match a calculation with all the electrons."}, "notes": ["A Bader charge is not an oxidation state: in a salt it's usually smaller, and in an alloy it also counts how the atoms share the space.", "Our own script averages the atoms' charges, and gives any maximum of the density on a bond between two like atoms of a non-metal or metalloid to those atoms.", "Electrons between the atoms, as in an electride, count as an atom's unless the density has a maximum there."], "values": {"mean_charges_e": {"Sc": 1.58, "Ni": -0.46, "B": -0.37}, "mean_basin_volumes_Å3": {"Sc": 9.6, "Ni": 13.2, "B": 7.7}}, "structure": {"cell": {"a": 5.232, "c": 13.399}, "sites": [["Sc", "6c", 0, 0, 0.2545], ["Ni", "18h", 0.1616, 0.8384, 0.5768], ["B", "3a", 0, 0, 0]], "relaxed_in": "r²SCAN", "starting_structure": "a guess, made by putting other elements into a known structure and scaling its cell"}, "ground_state": {"method": "r²SCAN", "program": "our DFT code", "energy_above_hull_meV_per_atom": 0, "magnetic_order": "none"}, "run_times": {"this_property": ["Our DFT code, r²SCAN single point with Bader charges (9 atoms, 1,024 k-points): 24 s on 4 vCPUs (AMD EPYC)."]}}